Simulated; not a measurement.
{"material": "R-3c Ga₂O₃(0001) on P4₁2₁2 TeO₂(101)", "family": "junctions of semiconductors and insulators", "design": {"substrate": "TeO2", "film": "Ga2O3 R-3c", "fit": 1}, "method": "One abrupt interface between two stoichiometric slabs in vacuum, at 0 K, with the film strained to the substrate. Indices are on the axes of each space group's standard setting. Each crystal was relaxed beforehand in r²SCAN+rVV10 in VASP. The learned potential PET-MAD ranked its faces and endings, and with D3 chose the arrangement, and but for magnetic metals and some other magnets set the film's thinning and inner displacements and each slab's far face, which DFT holds as they are. r²SCAN+rVV10 in our DFT code (PAW, 480 eV, dipole correction) relaxed up to 6 Å on each side of the interface, and the same atoms of each slab alone, for up to three pairs of endings. The values are those of the pair with the highest work of separation less the cost of its two cuts, which is the potential's less what the bare slabs gain in DFT. Band edges are those of the unstrained bulk crystals in HSE06, plus any spin–orbit shift from r²SCAN in VASP, lined up by the atoms' potentials in each slab's middle, and followed to the interface along any field there.", "check_against_measurements": {"summary": "The valence offsets were compared with published measurements on 103 pairs, whatever face was measured, and the conduction offsets on 40, many of them derived from measured gaps. They were 0.91 and 0.93 eV off (root mean square). Half of the valence offsets were within 0.38 eV, but 19 missed by over 1 eV, and the worst by 3.9 eV. Sorted afterwards, those with a face that is said to be made neutral by a partly filled plane, or with a warning of a field, did no better than predicting no change, and those with a gap of over 6 eV were about 1.2 eV off. The work and the dipole are unchecked. About a fifth of the library was added after this comparison: most of its magnets, ordered alloys and semimetals, every crystal of over 24 atoms, and those with Pr, Nd or a noble gas.", "properties": {"valence offset": {"bar": "missed, with a mean error in a change of 0.92 eV, against a bar of 0.35 and 1.76 for predicting no change", "least_change_taken_as_resolved": "0.95 eV"}, "conduction offset": {"bar": "missed, with a mean error in a change of 0.70 eV, against a bar of 0.35 and 1.42 for predicting no change", "least_change_taken_as_resolved": "0.95 eV"}}}, "known_limit": "Our DFT code often warns that a k-mesh, which is shifted off Γ, lacks the crystal's symmetry. For 107 bulk crystals with that warning, the HSE06 gaps were within 0.1 eV of VASP's. Its effect on the slabs is untested.", "warnings": ["Nothing tests how far the two crystals would react in time, or whether this interface could be grown. Other faces, endings or oxygen contents can give very different values."], "substrate": {"formula": "TeO2", "space_group": "P4_12_12", "lattice_lengths_A": [4.776, 4.776, 7.6], "face": "(101)", "cells_in_the_ending": 1, "outer_planes_before_relaxing": "TeO₂, TeO at 0.9 Å, O at 1.2 Å, TeO at 1.7 Å", "on_the_relaxed_bare_face": "each element's outermost atom lies at a depth of 0.0 Å for O and 0.1 Å for Te", "hse06_gap_eV": 4.13, "r2scan_rvv10_gap_without_spin_orbit_coupling_eV": 3.46, "spin_orbit_coupling_included": true, "bare_ionisation_energy_eV": 7.07, "bare_electron_affinity_eV": 2.94}, "film": {"formula": "Ga2O3", "space_group": "R-3c", "lattice_lengths_A": [4.985, 4.985, 13.421], "face": "(0001)", "cells_in_the_ending": 1, "outer_planes_before_relaxing": "Ga, O₃ at 0.8 Å, Ga at 1.6 Å, Ga at 2.2 Å", "on_the_relaxed_bare_face": "each element's outermost atom lies at a depth of 0.0 Å for Ga and 0.1 Å for O", "note": "The lattice lengths are the unstrained crystal's, and the bare levels the strained film's.", "hse06_gap_eV": 4.63, "r2scan_rvv10_gap_without_spin_orbit_coupling_eV": 3.53, "spin_orbit_coupling_included": true, "bare_ionisation_energy_eV": 8.0, "bare_electron_affinity_eV": 3.37}, "fit": "2 cells of Ga₂O₃(0001) on 1 of TeO₂(101), with [1-210] along [010], in 42.9 Å² and 140 atoms; the film is strained by +4.0% and −4.2% in the plane and +0.4% along its normal", "values": {"valence_offset_eV": 0.18, "conduction_offset_eV": 0.69, "work_of_separation_J_per_m2": 1.29, "shortest_distance_across_A": 1.89, "interface_dipole_eV": 1.11, "alignment": "staggered (type II), with the lower conduction edge in TeO₂ and the higher valence edge in Ga₂O₃"}, "standard_errors": {}, "definitions": {"valence_offset_eV": "The film's valence edge less the substrate's.", "conduction_offset_eV": "The film's conduction edge less the substrate's.", "work_of_separation_J_per_m2": "The energy to part the interface into two relaxed slabs, with the film still strained.", "shortest_distance_across_A": "The shortest distance between an atom of the substrate and one of the film.", "interface_dipole_eV": "How far joining raises the film's levels against the substrate's, from where a common vacuum level puts them."}, "search": ["the learned potential PET-MAD, with D3's dispersion, relaxed 32 placings, and has a work of separation of 1.28 J/m² for this one", "TeO₂ ends, before relaxing and in one cell of its face, in TeO₂, TeO at 0.9 Å, O at 1.2 Å, TeO at 1.7 Å", "Ga₂O₃ ends, before relaxing and in one cell of its face, in Ga, O₃ at 0.8 Å, Ga at 1.6 Å, Ga at 2.2 Å"], "other_endings": [], "bonding": "shortest distance across 1.89 Å (Ga–O, the film's atom first); contacts within 1.17 times their covalent radii and 0.7 Å of both atoms' shortest: Ga–O 4.7 per nm² at 1.89–1.95 Å, O–Te 2.3 per nm² at 2.26 Å", "structure": {"cell_A": [[4.776, 0.0, 0.0], [0.0, 8.976, 0.0], [0.0, 0.0, 50.4]], "symbols": "Te O O O Te O O Te O O O Te Te O O O Te O O Te O O O Te Te O O O Te O O Te O O O Te Te O O O Te O O Te O O O Te Te O O O Te O O Te O O O Te Ga O O O Ga Ga O O O Ga Ga O O O Ga Ga O O O Ga Ga O O O Ga Ga O O O Ga Ga O O O Ga Ga O O O Ga Ga O O O Ga Ga O O O Ga Ga O O O Ga Ga O O O Ga Ga O O O Ga Ga O O O Ga Ga O O O Ga Ga O O O Ga", "substrate_atoms": 60, "positions_from_the_learned_potential_A": [[4.73, 7.47, 6.81], [0.72, 5.41, 6.95], [3.87, 0.23, 6.7], [4.03, 2.97, 7.2], [2.68, 1.7, 7.53], [3.37, 6.71, 7.88], [1.03, 8.15, 8.29], [0.17, 4.39, 8.43], [1.56, 3.12, 8.68], [1.62, 5.57, 9.58], [3.11, 1.05, 9.27], [2.27, 7.32, 9.57], [4.69, 1.4, 10.72], [0.66, 7.74, 10.88], [4.13, 3.18, 10.93], [3.63, 5.8, 11.43], [2.5, 4.29, 11.74], [3.54, 0.51, 11.94], [1.16, 1.86, 12.36], [0.11, 7.05, 12.56], [1.23, 5.57, 12.85], [1.73, 8.14, 13.37], [3.04, 3.69, 13.44], [2.28, 0.96, 13.57], [4.67, 3.95, 14.77], [0.66, 1.22, 14.91], [4.12, 5.74, 14.97], [3.62, 8.32, 15.49], [2.5, 6.83, 15.78], [3.54, 3.05, 15.98], [1.16, 4.4, 16.4], [0.11, 0.62, 16.61], [1.23, 8.11, 16.89], [1.73, 1.71, 17.42], [3.04, 6.23, 17.48], [2.28, 3.5, 17.62], [4.67, 6.49, 18.81], [0.66, 3.76, 18.95], [4.12, 8.29, 19.01], [3.62, 1.88, 19.54], [2.5, 0.4, 19.82], [3.54, 5.59, 20.03], [1.16, 6.94, 20.45], [0.11, 3.15, 20.67], [1.25, 1.67, 20.98], [1.73, 4.27, 21.49], [3.08, 8.7, 21.5], [2.3, 6.07, 21.66], [4.66, 0.07, 22.93], [0.66, 6.41, 23.05], [3.99, 1.83, 22.98], [3.8, 4.36, 23.47], [2.46, 3.0, 23.88], [3.44, 8.12, 24.08], [1.11, 0.78, 24.57], [0.06, 5.61, 24.66], [1.52, 4.48, 24.97], [1.21, 7.31, 25.68], [3.19, 2.48, 25.51], [2.36, 8.87, 25.74], [2.79, 2.69, 43.7], [4.56, 2.64, 43.56], [1.97, 1.13, 43.56], [2.08, 4.32, 43.58], [0.46, 4.18, 42.67], [0.48, 1.23, 42.33], [1.25, 2.81, 41.36], [3.8, 4.21, 41.3], [1.25, 5.59, 41.3], [2.9, 2.69, 40.46], [0.46, 4.28, 39.89], [2.14, 4.11, 39.05], [4.33, 2.75, 39.06], [2.14, 1.39, 39.07], [0.47, 1.22, 38.23], [2.89, 2.78, 37.65], [3.61, 4.38, 36.83], [3.81, 1.26, 36.82], [1.22, 2.62, 36.8], [0.51, 4.22, 35.98], [0.47, 1.29, 35.4], [4.53, 5.61, 34.55], [1.94, 4.25, 34.57], [4.53, 2.89, 34.58], [2.86, 2.72, 33.74], [0.51, 4.28, 33.16], [3.6, 1.4, 32.34], [1.42, 2.77, 32.34], [3.6, 4.13, 32.33], [0.5, 1.26, 31.52], [2.83, 2.85, 30.9], [4.51, 2.72, 30.08], [1.92, 1.31, 30.1], [2.09, 4.44, 30.12], [0.46, 4.28, 29.06], [0.46, 1.41, 28.74], [1.16, 2.88, 27.83], [3.73, 4.41, 27.84], [1.22, 5.66, 27.9], [2.9, 2.88, 27.35], [0.4, 7.18, 43.7], [2.17, 7.13, 43.56], [4.36, 5.62, 43.56], [4.47, 8.81, 43.58], [2.84, 8.66, 42.67], [2.86, 5.72, 42.33], [3.64, 7.3, 41.36], [1.41, 8.7, 41.3], [3.63, 1.1, 41.3], [0.51, 7.18, 40.46], [2.85, 8.76, 39.89], [4.53, 8.6, 39.05], [1.94, 7.24, 39.06], [4.53, 5.88, 39.07], [2.86, 5.71, 38.23], [0.51, 7.27, 37.65], [1.22, 8.87, 36.83], [1.42, 5.75, 36.82], [3.6, 7.11, 36.8], [2.89, 8.71, 35.98], [2.85, 5.78, 35.4], [2.14, 1.12, 34.55], [4.33, 8.74, 34.57], [2.14, 7.38, 34.58], [0.47, 7.21, 33.74], [2.89, 8.77, 33.16], [1.22, 5.91, 32.34], [3.8, 7.26, 32.33], [1.2, 8.62, 32.32], [2.9, 5.72, 31.52], [0.46, 7.33, 30.92], [2.1, 7.26, 29.98], [4.3, 5.83, 30.09], [4.52, 8.91, 30.05], [2.85, 8.83, 29.15], [2.87, 5.84, 28.74], [3.51, 7.4, 27.73], [1.31, 8.92, 27.73], [3.58, 1.24, 27.9], [0.51, 7.25, 27.5]], "relaxed_positions_A": [[4.73, 7.47, 6.81], [0.72, 5.41, 6.95], [3.87, 0.23, 6.7], [4.03, 2.97, 7.2], [2.68, 1.7, 7.53], [3.37, 6.71, 7.88], [1.03, 8.15, 8.29], [0.17, 4.39, 8.43], [1.56, 3.12, 8.68], [1.62, 5.57, 9.58], [3.11, 1.05, 9.27], [2.27, 7.32, 9.57], [4.69, 1.4, 10.72], [0.66, 7.74, 10.88], [4.13, 3.18, 10.93], [3.63, 5.8, 11.43], [2.5, 4.29, 11.74], [3.54, 0.51, 11.94], [1.16, 1.86, 12.36], [0.11, 7.05, 12.56], [1.23, 5.57, 12.85], [1.73, 8.14, 13.37], [3.04, 3.69, 13.44], [2.28, 0.96, 13.57], [4.67, 3.95, 14.77], [0.66, 1.22, 14.91], [4.12, 5.74, 14.97], [3.62, 8.32, 15.49], [2.5, 6.83, 15.78], [3.54, 3.05, 15.98], [1.16, 4.4, 16.4], [0.11, 0.62, 16.61], [1.23, 8.11, 16.89], [1.73, 1.71, 17.42], [3.04, 6.23, 17.48], [2.28, 3.5, 17.62], [4.67, 6.49, 18.81], [0.66, 3.76, 18.95], [4.12, 8.29, 19.01], [3.62, 1.88, 19.54], [2.5, 0.4, 19.82], [3.54, 5.59, 20.03], [1.16, 6.94, 20.45], [0.11, 3.15, 20.66], [1.24, 1.67, 20.97], [1.72, 4.27, 21.49], [3.08, 8.71, 21.5], [2.29, 6.06, 21.65], [4.65, 0.07, 22.93], [0.66, 6.41, 23.05], [3.99, 1.82, 22.99], [3.8, 4.36, 23.46], [2.47, 3.0, 23.88], [3.44, 8.12, 24.08], [1.09, 0.75, 24.58], [0.06, 5.61, 24.64], [1.52, 4.49, 24.94], [1.24, 7.28, 25.7], [3.19, 2.49, 25.51], [2.36, 8.85, 25.73], [2.79, 2.69, 43.69], [4.56, 2.64, 43.55], [1.97, 1.13, 43.55], [2.08, 4.32, 43.57], [0.46, 4.17, 42.66], [0.48, 1.23, 42.32], [1.25, 2.81, 41.36], [3.8, 4.21, 41.29], [1.25, 5.59, 41.29], [2.9, 2.69, 40.45], [0.47, 4.27, 39.88], [2.14, 4.11, 39.04], [4.33, 2.75, 39.05], [2.14, 1.39, 39.06], [0.47, 1.22, 38.22], [2.9, 2.78, 37.64], [3.61, 4.38, 36.82], [3.81, 1.26, 36.81], [1.22, 2.62, 36.79], [0.51, 4.22, 35.97], [0.47, 1.29, 35.39], [4.53, 5.61, 34.54], [1.94, 4.25, 34.56], [4.53, 2.89, 34.57], [2.86, 2.72, 33.73], [0.51, 4.28, 33.15], [3.6, 1.4, 32.34], [1.42, 2.77, 32.33], [3.6, 4.13, 32.32], [0.51, 1.25, 31.51], [2.83, 2.85, 30.89], [4.51, 2.72, 30.07], [1.92, 1.31, 30.1], [2.09, 4.44, 30.12], [0.47, 4.28, 29.06], [0.46, 1.41, 28.74], [1.17, 2.88, 27.84], [3.73, 4.41, 27.83], [1.22, 5.66, 27.9], [2.91, 2.88, 27.34], [0.41, 7.18, 43.69], [2.17, 7.12, 43.55], [4.36, 5.61, 43.55], [4.47, 8.8, 43.57], [2.84, 8.66, 42.66], [2.87, 5.71, 42.32], [3.64, 7.3, 41.36], [1.41, 8.7, 41.29], [3.64, 1.1, 41.29], [0.51, 7.17, 40.45], [2.85, 8.76, 39.88], [4.53, 8.6, 39.04], [1.94, 7.24, 39.05], [4.53, 5.88, 39.06], [2.86, 5.71, 38.22], [0.51, 7.27, 37.64], [1.22, 8.87, 36.82], [1.42, 5.74, 36.81], [3.61, 7.11, 36.79], [2.9, 8.7, 35.97], [2.86, 5.78, 35.39], [2.14, 1.12, 34.54], [4.33, 8.73, 34.56], [2.14, 7.38, 34.57], [0.47, 7.21, 33.73], [2.9, 8.77, 33.15], [1.22, 5.91, 32.33], [3.79, 7.26, 32.32], [1.21, 8.62, 32.31], [2.91, 5.71, 31.52], [0.46, 7.32, 30.91], [2.1, 7.26, 29.97], [4.31, 5.82, 30.09], [4.52, 8.91, 30.05], [2.86, 8.83, 29.14], [2.87, 5.84, 28.74], [3.51, 7.4, 27.74], [1.32, 8.91, 27.73], [3.58, 1.24, 27.9], [0.52, 7.25, 27.51]], "largest_force_eV_per_A": 0.065}, "run_times": ["structure search with the learned potential PET-MAD and D3 (140 atoms): 316 s on 16 vCPUs (Intel Xeon).", "r²SCAN+rVV10 potentials and edges of a bulk crystal in our DFT code, 2 runs (10 to 12 atoms): 5 s each on 16 vCPUs (AMD EPYC).", "HSE06 band edges of a bulk crystal in our DFT code, 2 runs (10 to 12 atoms): 7 to 10 s each on 16 vCPUs (AMD EPYC).", "r²SCAN+rVV10 relaxation of a slab in our DFT code, 3 runs (60 to 140 atoms): 38 to 225 s each on 16 vCPUs (AMD EPYC).", "r²SCAN+rVV10 single point of a slab in our DFT code, 3 runs (60 to 140 atoms): 40 to 169 s each on 16 vCPUs (AMD EPYC, Intel Xeon)."]}